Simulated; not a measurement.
{"series": "Reactions with HCl in the gas: protolysis, by its H–Cl, at a precursor's CH3", "what_changes": "the precursor, which may be a fragment of one or the product of its earlier exchanges, and may never have been made", "about": "These values are gathered from the members' own records, and the series may have further members that aren't given here. A pair of members is compared in the methods that have both. The methods disagree on it if two put it in opposite orders, each by more than any stated margin, and it's otherwise too close to tell if one is within that margin. Signs are counted likewise. A percentage is null where the mean size is within the margin. Agreement between methods doesn't show that they're right.", "quantities": [{"quantity": "the reaction's enthalpy at 298 K, in kJ/mol", "methods_and_checks": ["Single points in def2-TZVPD in PySCF, on ωB97X-D3(BJ) structures (or in a few cases ωB97X-V's) that the learned potential OrbMol-v2 proposed, with harmonic thermal terms. Each is one reaction of free molecules in the gas, which was listed by rule, and the pair may react faster in another way. Against measurements on small molecules, ωB97M-V missed three of our five marks. Its reaction enthalpies are off by 7 kJ/mol on average (8%) in 27 cases with no transition metal, which passed, and by 20 (24%) in 14 with one, which missed. Its 16 rates of abstraction are off threefold on average, which passed. Its 12 other rates are off twentyfold, and their changes between like cases by 106%, which missed. The worst are its only two of transition metals: Ti(NMe2)4 with NH3 is ten million times too slow, for no known reason, and Fe(CO)4 with H2, which changes spin, 20,000 times too fast. Its 20 activation energies are off by 7 kJ/mol (42%), which missed. In that order CCSD(T), which lacks that Ti case, is off by 6%, 16%, elevenfold, eightfold and 21%. Four more cases have no calculated rate. Nearly all the rates are of silanes and germanes, and none is of Mo, W, Ru, Rh or Ir, nor of an exchange between centres, a silylation, an addition to an oxo or a transfer of O."], "members": [{"member": "Al(CH3)2Cl + HCl → Al(CH3)Cl2 + CH4", "ωB97M-V": -155.9, "PW6B95-D3(BJ)": -160.0, "PBE0-D3(BJ)": -155.4, "r²SCAN-D4": -161.3}, {"member": "Al(CH3)3 + HCl → Al(CH3)2Cl + CH4", "note": "Its own record has doubts.", "ωB97M-V": -173.7, "PW6B95-D3(BJ)": -177.8, "PBE0-D3(BJ)": -173.3, "r²SCAN-D4": -178.6}, {"member": "Al(CH3)Cl2 + HCl → AlCl3 + CH4", "ωB97M-V": -137.2, "PW6B95-D3(BJ)": -141.2, "PBE0-D3(BJ)": -136.5, "r²SCAN-D4": -143.1}, {"member": "Al(CH3CH(CH3)O)(CH3)2 + HCl → Al(CH3CH(CH3)O)(CH3)Cl + CH4", "ωB97M-V": -167.1, "PW6B95-D3(BJ)": -172.2, "PBE0-D3(BJ)": -167.0, "r²SCAN-D4": -171.8}, {"member": "Al(CH3CH(CH3)O)(CH3)Cl + HCl → Al(CH3CH(CH3)O)Cl2 + CH4", "ωB97M-V": -141.6, "PW6B95-D3(BJ)": -145.8, "PBE0-D3(BJ)": -141.4, "r²SCAN-D4": -147.9}, {"member": "AlH(CH3)2 + HCl → AlH(CH3)Cl + CH4", "ωB97M-V": -169.0, "PW6B95-D3(BJ)": -173.0, "PBE0-D3(BJ)": -168.5, "r²SCAN-D4": -173.9}, {"member": "AlH(CH3)Cl + HCl → AlHCl2 + CH4", "ωB97M-V": -152.2, "PW6B95-D3(BJ)": -156.1, "PBE0-D3(BJ)": -151.3, "r²SCAN-D4": -157.4}, {"member": "B(CH3)3 + HCl → BCl(CH3)2 + CH4", "ωB97M-V": -97.1, "PW6B95-D3(BJ)": -102.1, "PBE0-D3(BJ)": -97.8, "r²SCAN-D4": -101.5}, {"member": "BCl(CH3)2 + HCl → BCl2CH3 + CH4", "ωB97M-V": -76.7, "PW6B95-D3(BJ)": -81.7, "PBE0-D3(BJ)": -77.6, "r²SCAN-D4": -81.6}, {"member": "BCl2CH3 + HCl → BCl3 + CH4", "ωB97M-V": -59.5, "PW6B95-D3(BJ)": -64.6, "PBE0-D3(BJ)": -60.3, "r²SCAN-D4": -64.6}, {"member": "Ga(CH3)2Cl + HCl → Ga(CH3)Cl2 + CH4", "ωB97M-V": -123.4, "PW6B95-D3(BJ)": -129.1, "PBE0-D3(BJ)": -124.5, "r²SCAN-D4": -129.1}, {"member": "Ga(CH3)3 + HCl → Ga(CH3)2Cl + CH4", "ωB97M-V": -151.1, "PW6B95-D3(BJ)": -157.0, "PBE0-D3(BJ)": -152.4, "r²SCAN-D4": -157.2}, {"member": "In(CH3)2Cl + HCl → In(CH3)Cl2 + CH4", "ωB97M-V": -129.6, "PW6B95-D3(BJ)": -135.3, "PBE0-D3(BJ)": -130.4, "r²SCAN-D4": -135.0}, {"member": "In(CH3)3 + HCl → In(CH3)2Cl + CH4", "ωB97M-V": -162.7, "PW6B95-D3(BJ)": -169.6, "PBE0-D3(BJ)": -164.9, "r²SCAN-D4": -171.5}, {"member": "In(CH3)Cl2 + HCl → InCl3 + CH4", "ωB97M-V": -101.2, "PW6B95-D3(BJ)": -105.5, "PBE0-D3(BJ)": -100.9, "r²SCAN-D4": -105.1}, {"member": "Nb(CH3)3Cl2 + HCl → Nb(CH3)2Cl3 + CH4", "ωB97M-V": -148.2, "PW6B95-D3(BJ)": -157.2, "PBE0-D3(BJ)": -152.1, "r²SCAN-D4": -158.3}, {"member": "Pt(CH3)(cod)Cl + HCl → Pt(cod)Cl2 + CH4 (cod is 1,5-cyclooctadiene, C8H12)", "ωB97M-V": -86.0, "PW6B95-D3(BJ)": -94.0, "PBE0-D3(BJ)": -90.3, "r²SCAN-D4": -93.7}, {"member": "Pt(CH3)2(CO)2 + HCl → Pt(CH3)Cl(CO)2 + CH4", "ωB97M-V": -100.7, "PW6B95-D3(BJ)": -106.5, "PBE0-D3(BJ)": -101.1, "r²SCAN-D4": -105.7}, {"member": "Pt(CH3)2(cod) + HCl → Pt(CH3)(cod)Cl + CH4 (cod is 1,5-cyclooctadiene, C8H12)", "ωB97M-V": -121.7, "PW6B95-D3(BJ)": -128.4, "PBE0-D3(BJ)": -123.7, "r²SCAN-D4": -126.7}, {"member": "Pt(CH3)2CpCl + HCl → Pt(CH3)CpCl2 + CH4 (Cp is cyclopentadienyl, C5H5)", "ωB97M-V": -45.6, "PW6B95-D3(BJ)": -52.3, "PBE0-D3(BJ)": -47.7, "r²SCAN-D4": -51.9}, {"member": "Pt(CH3)3Cp + HCl → Pt(CH3)2CpCl + CH4 (Cp is cyclopentadienyl, C5H5)", "note": "Its own record has doubts.", "ωB97M-V": -70.3, "PW6B95-D3(BJ)": -76.9, "PBE0-D3(BJ)": -71.7, "r²SCAN-D4": -75.8}, {"member": "Pt(CH3)Cl(CO)2 + HCl → PtCl2(CO)2 + CH4", "note": "Its own record has doubts.", "ωB97M-V": -63.6, "PW6B95-D3(BJ)": -70.7, "PBE0-D3(BJ)": -67.0, "r²SCAN-D4": -72.2}, {"member": "Pt(CH3)CpCl2 + HCl → PtCpCl3 + CH4 (Cp is cyclopentadienyl, C5H5)", "ωB97M-V": -11.8, "PW6B95-D3(BJ)": -20.5, "PBE0-D3(BJ)": -16.3, "r²SCAN-D4": -20.8}, {"member": "Pt(MeCp)(CH3)2Cl + HCl → Pt(MeCp)(CH3)Cl2 + CH4 (MeCp is methylcyclopentadienyl, C6H7)", "note": "Its own record has doubts.", "ωB97M-V": -51.2, "PW6B95-D3(BJ)": -58.1, "PBE0-D3(BJ)": -53.5, "r²SCAN-D4": -57.8}, {"member": "Pt(MeCp)(CH3)3 + HCl → Pt(MeCp)(CH3)2Cl + CH4 (MeCp is methylcyclopentadienyl, C6H7)", "note": "Its own record has doubts.", "ωB97M-V": -74.5, "PW6B95-D3(BJ)": -81.3, "PBE0-D3(BJ)": -76.7, "r²SCAN-D4": -80.8}, {"member": "Pt(MeCp)(CH3)Cl2 + HCl → Pt(MeCp)Cl3 + CH4 (MeCp is methylcyclopentadienyl, C6H7)", "ωB97M-V": -17.4, "PW6B95-D3(BJ)": -25.9, "PBE0-D3(BJ)": -21.1, "r²SCAN-D4": -26.1}, {"member": "Ru(CH3)Cp(CO)2 + HCl → RuCpCl(CO)2 + CH4 (Cp is cyclopentadienyl, C5H5)", "note": "Its own record has doubts.", "ωB97M-V": -102.9, "PW6B95-D3(BJ)": -104.6, "PBE0-D3(BJ)": -96.4, "r²SCAN-D4": -96.0}, {"member": "Si(CH3)3(N(CH3)2) + HCl → SiCl(CH3)2(N(CH3)2) + CH4", "ωB97M-V": -122.7, "PW6B95-D3(BJ)": -126.8, "PBE0-D3(BJ)": -122.1, "r²SCAN-D4": -126.2}, {"member": "Si(CH3)4 + HCl → SiCl(CH3)3 + CH4", "ωB97M-V": -114.0, "PW6B95-D3(BJ)": -117.9, "PBE0-D3(BJ)": -113.4, "r²SCAN-D4": -117.5}, {"member": "SiCl(CH3)2(N(CH3)2) + HCl → SiCl2(CH3)(N(CH3)2) + CH4", "ωB97M-V": -97.2, "PW6B95-D3(BJ)": -101.9, "PBE0-D3(BJ)": -97.0, "r²SCAN-D4": -101.0}, {"member": "SiCl(CH3)3 + HCl → SiCl2(CH3)2 + CH4", "ωB97M-V": -99.7, "PW6B95-D3(BJ)": -103.8, "PBE0-D3(BJ)": -99.1, "r²SCAN-D4": -103.5}, {"member": "SiCl2(CH3)(N(CH3)2) + HCl → SiCl3N(CH3)2 + CH4", "ωB97M-V": -81.5, "PW6B95-D3(BJ)": -86.1, "PBE0-D3(BJ)": -81.0, "r²SCAN-D4": -85.2}, {"member": "SiCl2(CH3)2 + HCl → SiCl3CH3 + CH4", "ωB97M-V": -84.9, "PW6B95-D3(BJ)": -89.2, "PBE0-D3(BJ)": -84.1, "r²SCAN-D4": -88.8}, {"member": "SiCl3CH3 + HCl → SiCl4 + CH4", "ωB97M-V": -69.5, "PW6B95-D3(BJ)": -73.8, "PBE0-D3(BJ)": -68.4, "r²SCAN-D4": -73.2}, {"member": "SiH(CH3)3 + HCl → SiHCl(CH3)2 + CH4", "ωB97M-V": -107.8, "PW6B95-D3(BJ)": -111.6, "PBE0-D3(BJ)": -107.1, "r²SCAN-D4": -111.1}, {"member": "SiH3CH3 + HCl → SiH3Cl + CH4", "ωB97M-V": -91.2, "PW6B95-D3(BJ)": -94.7, "PBE0-D3(BJ)": -90.0, "r²SCAN-D4": -93.8}, {"member": "SiHCl(CH3)2 + HCl → SiHCl2CH3 + CH4", "ωB97M-V": -94.1, "PW6B95-D3(BJ)": -98.1, "PBE0-D3(BJ)": -93.3, "r²SCAN-D4": -97.7}, {"member": "SiHCl2CH3 + HCl → SiHCl3 + CH4", "ωB97M-V": -80.0, "PW6B95-D3(BJ)": -84.2, "PBE0-D3(BJ)": -79.1, "r²SCAN-D4": -83.8}, {"member": "Sn(CH3)2Cl2 + HCl → Sn(CH3)Cl3 + CH4", "ωB97M-V": -89.8, "PW6B95-D3(BJ)": -95.8, "PBE0-D3(BJ)": -90.8, "r²SCAN-D4": -96.1}, {"member": "Sn(CH3)3Cl + HCl → Sn(CH3)2Cl2 + CH4", "ωB97M-V": -111.7, "PW6B95-D3(BJ)": -118.0, "PBE0-D3(BJ)": -113.1, "r²SCAN-D4": -118.8}, {"member": "Sn(CH3)4 + HCl → Sn(CH3)3Cl + CH4", "ωB97M-V": -129.8, "PW6B95-D3(BJ)": -135.9, "PBE0-D3(BJ)": -131.0, "r²SCAN-D4": -136.5}, {"member": "Sn(CH3)Cl3 + HCl → SnCl4 + CH4", "ωB97M-V": -68.0, "PW6B95-D3(BJ)": -72.9, "PBE0-D3(BJ)": -67.9, "r²SCAN-D4": -72.8}, {"member": "Ta(CH3)2Cl3 + HCl → Ta(CH3)Cl4 + CH4", "ωB97M-V": -137.4, "PW6B95-D3(BJ)": -146.3, "PBE0-D3(BJ)": -140.7, "r²SCAN-D4": -147.1}, {"member": "Ta(CH3)3Cl2 + HCl → Ta(CH3)2Cl3 + CH4", "ωB97M-V": -153.1, "PW6B95-D3(BJ)": -160.9, "PBE0-D3(BJ)": -155.4, "r²SCAN-D4": -161.0}, {"member": "Ta(CH3)Cl4 + HCl → TaCl5 + CH4", "ωB97M-V": -126.6, "PW6B95-D3(BJ)": -136.6, "PBE0-D3(BJ)": -131.2, "r²SCAN-D4": -138.3}, {"member": "Ti(CH3)2Cp2 + HCl → Ti(CH3)Cp2Cl + CH4 (Cp is cyclopentadienyl, C5H5)", "ωB97M-V": -183.2, "PW6B95-D3(BJ)": -193.6, "PBE0-D3(BJ)": -189.1, "r²SCAN-D4": -194.4}, {"member": "Ti(CH3)Cl3 + HCl → TiCl4 + CH4", "ωB97M-V": -147.7, "PW6B95-D3(BJ)": -160.3, "PBE0-D3(BJ)": -156.7, "r²SCAN-D4": -167.7}, {"member": "W(CH3)5Cl + HCl → W(CH3)4Cl2 + CH4", "note": "Its own record has doubts.", "ωB97M-V": -131.8, "PW6B95-D3(BJ)": -141.3, "PBE0-D3(BJ)": -136.1, "r²SCAN-D4": -141.5}, {"member": "W(CH3)6 + HCl → W(CH3)5Cl + CH4", "ωB97M-V": -153.0, "PW6B95-D3(BJ)": -161.4, "PBE0-D3(BJ)": -156.5, "r²SCAN-D4": -161.4}, {"member": "Zn(CH3)2 + HCl → Zn(CH3)Cl + CH4", "ωB97M-V": -157.0, "PW6B95-D3(BJ)": -162.3, "PBE0-D3(BJ)": -157.8, "r²SCAN-D4": -160.7}], "agreement": {"margin": 4.0, "all methods": {"on_each_member's_sign": {"agree": 50, "disagree": 0}, "on_each_pair's_order": {"agree": 1137, "disagree": 7, "too_close_to_tell": 81}}, "PW6B95-D3(BJ) against ωB97M-V": {"on_each_member's_sign": {"agree": 50, "disagree": 0}, "on_each_pair's_order": {"agree": 1150, "disagree": 1, "too_close_to_tell": 74}, "mean_difference": -5.94, "mean_absolute_difference_as_percent_of_the_mean_size": 5.4, "mean_absolute_difference_in_changes_between_members_as_percent_of_their_mean_size": 5.1}, "PBE0-D3(BJ) against ωB97M-V": {"on_each_member's_sign": {"agree": 50, "disagree": 0}, "on_each_pair's_order": {"agree": 1147, "disagree": 1, "too_close_to_tell": 77}, "mean_difference": -1.14, "mean_absolute_difference_as_percent_of_the_mean_size": 1.7, "mean_absolute_difference_in_changes_between_members_as_percent_of_their_mean_size": 5.5}, "r²SCAN-D4 against ωB97M-V": {"on_each_member's_sign": {"agree": 50, "disagree": 0}, "on_each_pair's_order": {"agree": 1138, "disagree": 7, "too_close_to_tell": 80}, "mean_difference": -6.0, "mean_absolute_difference_as_percent_of_the_mean_size": 5.7, "mean_absolute_difference_in_changes_between_members_as_percent_of_their_mean_size": 7.3}}}, {"quantity": "the enthalpy of the fastest path's highest saddle over the free reactants at 298 K, in kJ/mol", "methods_and_checks": ["Single points in def2-TZVPD in PySCF, on ωB97X-D3(BJ) structures (or in a few cases ωB97X-V's) that the learned potential OrbMol-v2 proposed, with harmonic thermal terms. Each is one reaction of free molecules in the gas, which was listed by rule, and the pair may react faster in another way. Against measurements on small molecules, ωB97M-V missed three of our five marks. Its reaction enthalpies are off by 7 kJ/mol on average (8%) in 27 cases with no transition metal, which passed, and by 20 (24%) in 14 with one, which missed. Its 16 rates of abstraction are off threefold on average, which passed. Its 12 other rates are off twentyfold, and their changes between like cases by 106%, which missed. The worst are its only two of transition metals: Ti(NMe2)4 with NH3 is ten million times too slow, for no known reason, and Fe(CO)4 with H2, which changes spin, 20,000 times too fast. Its 20 activation energies are off by 7 kJ/mol (42%), which missed. In that order CCSD(T), which lacks that Ti case, is off by 6%, 16%, elevenfold, eightfold and 21%. Four more cases have no calculated rate. Nearly all the rates are of silanes and germanes, and none is of Mo, W, Ru, Rh or Ir, nor of an exchange between centres, a silylation, an addition to an oxo or a transfer of O."], "members": [{"member": "Al(CH3)2Cl + HCl → Al(CH3)Cl2 + CH4", "ωB97M-V": 7.1, "PW6B95-D3(BJ)": 2.5, "PBE0-D3(BJ)": -8.0, "r²SCAN-D4": -13.9}, {"member": "Al(CH3)3 + HCl → Al(CH3)2Cl + CH4", "note": "Its own record has doubts.", "ωB97M-V": -3.2, "PW6B95-D3(BJ)": -7.5, "PBE0-D3(BJ)": -17.0, "r²SCAN-D4": -22.9}, {"member": "Al(CH3)Cl2 + HCl → AlCl3 + CH4", "ωB97M-V": 14.8, "PW6B95-D3(BJ)": 10.3, "PBE0-D3(BJ)": -1.0, "r²SCAN-D4": -6.6}, {"member": "Al(CH3CH(CH3)O)(CH3)2 + HCl → Al(CH3CH(CH3)O)(CH3)Cl + CH4", "ωB97M-V": 7.6, "PW6B95-D3(BJ)": 3.5, "PBE0-D3(BJ)": -6.7, "r²SCAN-D4": -12.2}, {"member": "Al(CH3CH(CH3)O)(CH3)Cl + HCl → Al(CH3CH(CH3)O)Cl2 + CH4", "ωB97M-V": 17.4, "PW6B95-D3(BJ)": 13.1, "PBE0-D3(BJ)": 2.1, "r²SCAN-D4": -4.0}, {"member": "AlH(CH3)2 + HCl → AlH(CH3)Cl + CH4", "ωB97M-V": -0.7, "PW6B95-D3(BJ)": -5.7, "PBE0-D3(BJ)": -15.4, "r²SCAN-D4": -21.6}, {"member": "AlH(CH3)Cl + HCl → AlHCl2 + CH4", "ωB97M-V": 9.1, "PW6B95-D3(BJ)": 4.0, "PBE0-D3(BJ)": -6.6, "r²SCAN-D4": -12.7}, {"member": "B(CH3)3 + HCl → BCl(CH3)2 + CH4", "ωB97M-V": 76.6, "PW6B95-D3(BJ)": 71.1, "PBE0-D3(BJ)": 57.9, "r²SCAN-D4": 54.4}, {"member": "BCl(CH3)2 + HCl → BCl2CH3 + CH4", "ωB97M-V": 105.5, "PW6B95-D3(BJ)": 100.5, "PBE0-D3(BJ)": 86.1, "r²SCAN-D4": 83.6}, {"member": "BCl2CH3 + HCl → BCl3 + CH4", "ωB97M-V": 129.0, "PW6B95-D3(BJ)": 124.7, "PBE0-D3(BJ)": 109.4, "r²SCAN-D4": 108.0}, {"member": "Ga(CH3)2Cl + HCl → Ga(CH3)Cl2 + CH4", "ωB97M-V": 40.6, "PW6B95-D3(BJ)": 37.0, "PBE0-D3(BJ)": 24.7, "r²SCAN-D4": 17.2}, {"member": "Ga(CH3)3 + HCl → Ga(CH3)2Cl + CH4", "ωB97M-V": 17.6, "PW6B95-D3(BJ)": 13.7, "PBE0-D3(BJ)": 2.6, "r²SCAN-D4": -5.8}, {"member": "In(CH3)2Cl + HCl → In(CH3)Cl2 + CH4", "ωB97M-V": 37.1, "PW6B95-D3(BJ)": 34.7, "PBE0-D3(BJ)": 23.6, "r²SCAN-D4": 16.1}, {"member": "In(CH3)3 + HCl → In(CH3)2Cl + CH4", "ωB97M-V": 10.6, "PW6B95-D3(BJ)": 7.4, "PBE0-D3(BJ)": -2.7, "r²SCAN-D4": -11.7}, {"member": "In(CH3)Cl2 + HCl → InCl3 + CH4", "ωB97M-V": 56.3, "PW6B95-D3(BJ)": 55.3, "PBE0-D3(BJ)": 43.1, "r²SCAN-D4": 35.8}, {"member": "Nb(CH3)3Cl2 + HCl → Nb(CH3)2Cl3 + CH4", "ωB97M-V": 39.5, "PW6B95-D3(BJ)": 33.8, "PBE0-D3(BJ)": 25.3, "r²SCAN-D4": 18.5}, {"member": "Pt(CH3)(cod)Cl + HCl → Pt(cod)Cl2 + CH4 (cod is 1,5-cyclooctadiene, C8H12)", "ωB97M-V": 83.6, "PW6B95-D3(BJ)": 79.2, "PBE0-D3(BJ)": 69.2, "r²SCAN-D4": 63.5}, {"member": "Pt(CH3)2(CO)2 + HCl → Pt(CH3)Cl(CO)2 + CH4", "ωB97M-V": 85.4, "PW6B95-D3(BJ)": 83.1, "PBE0-D3(BJ)": 73.8, "r²SCAN-D4": 67.3}, {"member": "Pt(CH3)2(cod) + HCl → Pt(CH3)(cod)Cl + CH4 (cod is 1,5-cyclooctadiene, C8H12)", "ωB97M-V": 46.3, "PW6B95-D3(BJ)": 43.2, "PBE0-D3(BJ)": 34.0, "r²SCAN-D4": 29.7}, {"member": "Pt(CH3)2CpCl + HCl → Pt(CH3)CpCl2 + CH4 (Cp is cyclopentadienyl, C5H5)", "ωB97M-V": 134.7, "PW6B95-D3(BJ)": 127.2, "PBE0-D3(BJ)": 131.2, "r²SCAN-D4": 120.0}, {"member": "Pt(CH3)3Cp + HCl → Pt(CH3)2CpCl + CH4 (Cp is cyclopentadienyl, C5H5)", "note": "Its own record has doubts.", "ωB97M-V": 117.7, "PW6B95-D3(BJ)": 114.1, "PBE0-D3(BJ)": 116.4, "r²SCAN-D4": 110.9}, {"member": "Pt(CH3)Cl(CO)2 + HCl → PtCl2(CO)2 + CH4", "note": "Its own record has doubts.", "ωB97M-V": 127.2, "PBE0-D3(BJ)": 113.3, "r²SCAN-D4": 106.8}, {"member": "Pt(CH3)CpCl2 + HCl → PtCpCl3 + CH4 (Cp is cyclopentadienyl, C5H5)", "ωB97M-V": 166.6, "PW6B95-D3(BJ)": 149.8, "PBE0-D3(BJ)": 155.5, "r²SCAN-D4": 140.5}, {"member": "Pt(MeCp)(CH3)2Cl + HCl → Pt(MeCp)(CH3)Cl2 + CH4 (MeCp is methylcyclopentadienyl, C6H7)", "note": "Its own record has doubts.", "ωB97M-V": 126.2, "PBE0-D3(BJ)": 122.2, "r²SCAN-D4": 112.7}, {"member": "Pt(MeCp)(CH3)3 + HCl → Pt(MeCp)(CH3)2Cl + CH4 (MeCp is methylcyclopentadienyl, C6H7)", "note": "Its own record has doubts.", "ωB97M-V": 105.5, "PW6B95-D3(BJ)": 101.3, "PBE0-D3(BJ)": 104.2, "r²SCAN-D4": 97.3}, {"member": "Pt(MeCp)(CH3)Cl2 + HCl → Pt(MeCp)Cl3 + CH4 (MeCp is methylcyclopentadienyl, C6H7)", "ωB97M-V": 160.2, "PW6B95-D3(BJ)": 154.0, "PBE0-D3(BJ)": 149.2, "r²SCAN-D4": 144.1}, {"member": "Ru(CH3)Cp(CO)2 + HCl → RuCpCl(CO)2 + CH4 (Cp is cyclopentadienyl, C5H5)", "note": "Its own record has doubts.", "ωB97M-V": 80.9, "PW6B95-D3(BJ)": 83.0, "PBE0-D3(BJ)": 78.0, "r²SCAN-D4": 78.2}, {"member": "Si(CH3)3(N(CH3)2) + HCl → SiCl(CH3)2(N(CH3)2) + CH4", "ωB97M-V": 120.9, "PW6B95-D3(BJ)": 116.0, "PBE0-D3(BJ)": 110.8, "r²SCAN-D4": 106.5}, {"member": "Si(CH3)4 + HCl → SiCl(CH3)3 + CH4", "ωB97M-V": 147.1, "PW6B95-D3(BJ)": 143.2, "PBE0-D3(BJ)": 137.8, "r²SCAN-D4": 134.4}, {"member": "SiCl(CH3)2(N(CH3)2) + HCl → SiCl2(CH3)(N(CH3)2) + CH4", "ωB97M-V": 150.9, "PW6B95-D3(BJ)": 143.2, "PBE0-D3(BJ)": 139.1, "r²SCAN-D4": 135.8}, {"member": "SiCl(CH3)3 + HCl → SiCl2(CH3)2 + CH4", "ωB97M-V": 150.0, "PW6B95-D3(BJ)": 144.1, "PBE0-D3(BJ)": 136.6, "r²SCAN-D4": 134.5}, {"member": "SiCl2(CH3)(N(CH3)2) + HCl → SiCl3N(CH3)2 + CH4", "ωB97M-V": 189.0, "PW6B95-D3(BJ)": 180.5, "PBE0-D3(BJ)": 174.4, "r²SCAN-D4": 170.8}, {"member": "SiCl2(CH3)2 + HCl → SiCl3CH3 + CH4", "ωB97M-V": 184.3, "PW6B95-D3(BJ)": 177.1, "PBE0-D3(BJ)": 168.8, "r²SCAN-D4": 166.7}, {"member": "SiCl3CH3 + HCl → SiCl4 + CH4", "ωB97M-V": 212.6, "PW6B95-D3(BJ)": 204.6, "PBE0-D3(BJ)": 194.8, "r²SCAN-D4": 193.2}, {"member": "SiH(CH3)3 + HCl → SiHCl(CH3)2 + CH4", "ωB97M-V": 145.4, "PW6B95-D3(BJ)": 140.9, "PBE0-D3(BJ)": 133.0, "r²SCAN-D4": 130.1}, {"member": "SiH3CH3 + HCl → SiH3Cl + CH4", "ωB97M-V": 166.2, "PW6B95-D3(BJ)": 160.2, "PBE0-D3(BJ)": 150.6, "r²SCAN-D4": 148.4}, {"member": "SiHCl(CH3)2 + HCl → SiHCl2CH3 + CH4", "ωB97M-V": 152.0, "PW6B95-D3(BJ)": 145.5, "PBE0-D3(BJ)": 136.6, "r²SCAN-D4": 134.6}, {"member": "SiHCl2CH3 + HCl → SiHCl3 + CH4", "ωB97M-V": 182.4, "PW6B95-D3(BJ)": 175.2, "PBE0-D3(BJ)": 165.2, "r²SCAN-D4": 163.2}, {"member": "Sn(CH3)2Cl2 + HCl → Sn(CH3)Cl3 + CH4", "ωB97M-V": 116.8, "PW6B95-D3(BJ)": 111.0, "PBE0-D3(BJ)": 100.2, "r²SCAN-D4": 92.1}, {"member": "Sn(CH3)3Cl + HCl → Sn(CH3)2Cl2 + CH4", "ωB97M-V": 82.5, "PW6B95-D3(BJ)": 77.3, "PBE0-D3(BJ)": 66.6, "r²SCAN-D4": 58.3}, {"member": "Sn(CH3)4 + HCl → Sn(CH3)3Cl + CH4", "ωB97M-V": 84.9, "PW6B95-D3(BJ)": 80.2, "PBE0-D3(BJ)": 70.6, "r²SCAN-D4": 62.4}, {"member": "Sn(CH3)Cl3 + HCl → SnCl4 + CH4", "ωB97M-V": 146.8, "PW6B95-D3(BJ)": 141.4, "PBE0-D3(BJ)": 129.7, "r²SCAN-D4": 121.9}, {"member": "Ta(CH3)2Cl3 + HCl → Ta(CH3)Cl4 + CH4", "ωB97M-V": 31.6, "PW6B95-D3(BJ)": 26.2, "PBE0-D3(BJ)": 20.0, "r²SCAN-D4": 15.5}, {"member": "Ta(CH3)3Cl2 + HCl → Ta(CH3)2Cl3 + CH4", "ωB97M-V": 31.3, "PW6B95-D3(BJ)": 27.6, "PBE0-D3(BJ)": 19.7, "r²SCAN-D4": 14.4}, {"member": "Ta(CH3)Cl4 + HCl → TaCl5 + CH4", "ωB97M-V": 30.9, "PW6B95-D3(BJ)": 24.4, "PBE0-D3(BJ)": 18.1, "r²SCAN-D4": 13.7}, {"member": "Ti(CH3)2Cp2 + HCl → Ti(CH3)Cp2Cl + CH4 (Cp is cyclopentadienyl, C5H5)", "ωB97M-V": 15.2, "PW6B95-D3(BJ)": 2.8, "PBE0-D3(BJ)": -3.8, "r²SCAN-D4": -8.5}, {"member": "Ti(CH3)Cl3 + HCl → TiCl4 + CH4", "ωB97M-V": 60.5, "PW6B95-D3(BJ)": 50.0, "PBE0-D3(BJ)": 40.2, "r²SCAN-D4": 33.1}, {"member": "W(CH3)5Cl + HCl → W(CH3)4Cl2 + CH4", "note": "Its own record has doubts.", "ωB97M-V": 39.5, "PBE0-D3(BJ)": 32.2, "r²SCAN-D4": 27.4}, {"member": "W(CH3)6 + HCl → W(CH3)5Cl + CH4", "ωB97M-V": 29.5, "PW6B95-D3(BJ)": 25.5, "PBE0-D3(BJ)": 25.8, "r²SCAN-D4": 21.0}, {"member": "Zn(CH3)2 + HCl → Zn(CH3)Cl + CH4", "ωB97M-V": 32.7, "PW6B95-D3(BJ)": 27.8, "PBE0-D3(BJ)": 16.9, "r²SCAN-D4": 10.1}], "agreement": {"margin": 4.0, "all methods": {"on_each_member's_sign": {"agree": 40, "disagree": 7, "too_close_to_tell": 3}, "on_each_pair's_order": {"agree": 1133, "disagree": 9, "too_close_to_tell": 83}}, "PBE0-D3(BJ) against ωB97M-V": {"on_each_member's_sign": {"agree": 40, "disagree": 3, "too_close_to_tell": 7}, "on_each_pair's_order": {"agree": 1147, "disagree": 2, "too_close_to_tell": 76}, "mean_difference": -13.1, "mean_absolute_difference_as_percent_of_the_mean_size": 15.2, "mean_absolute_difference_in_changes_between_members_as_percent_of_their_mean_size": 7.0}, "r²SCAN-D4 against ωB97M-V": {"on_each_member's_sign": {"agree": 40, "disagree": 7, "too_close_to_tell": 3}, "on_each_pair's_order": {"agree": 1144, "disagree": 4, "too_close_to_tell": 77}, "mean_difference": -18.6, "mean_absolute_difference_as_percent_of_the_mean_size": 21.6, "mean_absolute_difference_in_changes_between_members_as_percent_of_their_mean_size": 7.8}, "PW6B95-D3(BJ) against ωB97M-V": {"on_each_member's_sign": {"agree": 41, "disagree": 0, "too_close_to_tell": 6}, "on_each_pair's_order": {"agree": 1018, "disagree": 3, "too_close_to_tell": 60}, "mean_difference": -5.35, "mean_absolute_difference_as_percent_of_the_mean_size": 6.4, "mean_absolute_difference_in_changes_between_members_as_percent_of_their_mean_size": 3.9}}}]}